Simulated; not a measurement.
{"formula": "Cs3TcH8", "space_group": "I-42m", "property": "elastic stiffness", "method": {"name": "r²SCAN, from the stresses under strains of about 1% with the atoms relaxed, at 0 K", "program": "dft", "known_error": "In our tests of r²SCAN on semiconductors and insulators without moments, the bulk modulus was typically 6% from the measured one (167 crystals), and the shear modulus 4%, mostly too high (57)."}, "notes": ["The constants are the independent ones, in Voigt's notation, with x along a and y in the plane of a and b.", "The first three moduli are a polycrystal's, as Hill's means of Reuss's and Voigt's bounds, and they give the sound speeds and the Debye temperature. The hydrostatic bulk modulus is a single crystal's, in the limit of zero pressure. The minimum conductivity is Cahill's estimate of what vibrations alone would carry in the same solid fully disordered, at high temperature, and isn't the crystal's.", "An elastically stable crystal can still have unstable vibrations.", "The remaining notes are on the crystal's structure and ground state.", "The gap in r²SCAN is typically 20 to 30% too narrow, by our tests."], "structure": {"cell": {"a": 6.885, "c": 8.622}, "sites": [["Cs", "2a", 0, 0, 0], ["Cs", "4d", 0, 0.5, 0.25], ["Tc", "2b", 0, 0, 0.5], ["H", "8i", 0.0987, 0.0987, 0.3396], ["H", "8i", 0.1728, 0.1728, 0.549]], "relaxed_in": "r²SCAN", "starting_structure": "a guess, made by putting other elements into another crystal's structure, and relaxing or resizing it with learned potentials"}, "values": {"bulk_modulus_GPa": 21.7, "shear_modulus_GPa": 8.8, "young_modulus_GPa": 23.3, "poisson_ratio": 0.32, "elastically_stable": true, "elastic_constants_GPa": {"C11": 41.8, "C12": 8.8, "C13": 15.3, "C33": 33.1, "C44": 9.6, "C66": 3.9}, "density_g_per_cm3": 4.1, "hydrostatic_bulk_modulus_GPa": 21.7, "bulk_modulus_bounds_GPa": [21.7, 21.7], "shear_modulus_bounds_GPa": [7.9, 9.8], "universal_anisotropy_index": 1.2, "bulk_over_shear_modulus": 2.46, "young_moduli_along_x_y_z_GPa": [34.6, 34.6, 23.8], "linear_compressibilities_along_x_y_z_per_TPa": [14.8, 14.8, 16.6], "longitudinal_sound_speed_km_per_s": 2.86, "transverse_sound_speed_km_per_s": 1.47, "mean_sound_speed_km_per_s": 1.64, "debye_temperature_K": 190, "minimum_lattice_thermal_conductivity_W_per_m_K": 0.49}, "ground_state": {"method": "r²SCAN", "program": "dft", "energy_above_hull_meV_per_atom": 0, "magnetic_order": "none"}, "run_times": {"this_property": ["r²SCAN relaxation in a fixed cell for the elastic constants, 4 runs (12 atoms, 5×5×5 k-mesh, 5 steps): 14 to 22 s each on 16 vCPUs (Intel Xeon), summing to 67 s.", "r²SCAN relaxation in a fixed cell for the elastic constants (12 atoms, 5×5×5 k-mesh, 3 steps): 19 s on 4 vCPUs (Intel Xeon).", "Together these used 19 vCPU-minutes."]}}